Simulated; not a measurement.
{"series": "On amorphous HfF₄, one Hf atom takes 1 of a neutral base", "what_changes": "the ligand", "about": "These values are gathered from the members' own records, and the series may have further members that aren't given here. A pair of members is compared in the methods that have both. The methods disagree on it if two put it in opposite orders, each by more than any stated margin, and it's otherwise too close to tell if one is within that margin. Signs are counted likewise. A percentage is null where the mean size is within the margin. Agreement between methods doesn't show that they're right.", "quantities": [{"quantity": "the energy to take up the last ligand, in eV", "methods_and_checks": ["A model of a step in thermal atomic layer etching. Materials and reagents are varied systematically, so this pair needn't be a known or workable etch. Each value is the energy of its equation's right side less the left, so a large positive one is a very unfavourable step. What isn't in square brackets is a gas. Each gas is the one written molecule, though some would condense or form dimers, as those of Al and Ga do strongly. Plane-wave PAW DFT, with no zero-point terms. Learned potentials proposed the structures, r²SCAN+rVV10 converged them, and any other method is a single point on those. RPBE has no dispersion term, so can put a state that dispersion binds, as it does a large adsorbed molecule, far too high. This sort of step hasn't been checked against measurements on surfaces. With two or more ligands on the atom, one search alone can miss a far lower form. "], "members": [{"member": "CO", "note": "[surface] + CO → [Hf with 1 CO]. Its own record lists a doubt.", "r²SCAN+rVV10": -0.57, "HSE06-D3(BJ)": -0.47, "rev-vdW-DF2": -0.43, "RPBE": 0.01, "ωB97M-V": -0.48}, {"member": "NH₃", "note": "[surface] + NH₃ → [Hf with 1 NH₃]. Its own record lists a doubt.", "r²SCAN+rVV10": -1.75, "HSE06-D3(BJ)": -1.65, "rev-vdW-DF2": -1.54, "RPBE": -0.96, "ωB97M-V": -1.72}, {"member": "PMe₃", "note": "[surface] + PMe₃ → [Hf with 1 PMe₃]. PMe₃ is trimethylphosphine. Its own record lists a doubt.", "r²SCAN+rVV10": -1.62, "HSE06-D3(BJ)": -1.64, "rev-vdW-DF2": -1.39, "RPBE": -0.65, "ωB97M-V": -1.54}, {"member": "TMEDA", "note": "[surface] + TMEDA → [Hf with 1 TMEDA]. TMEDA is tetramethylethylenediamine. Its own record lists a doubt.", "r²SCAN+rVV10": -2.4, "HSE06-D3(BJ)": -2.13, "rev-vdW-DF2": -1.95, "RPBE": -0.07, "ωB97M-V": -2.46}, {"member": "py", "note": "[surface] + pyridine → [Hf with 1 py]. py is pyridine. Its own record lists a doubt.", "r²SCAN+rVV10": -1.85, "HSE06-D3(BJ)": -1.77, "rev-vdW-DF2": -1.61, "RPBE": -0.75, "ωB97M-V": -1.84}], "agreement": {"margin": 0.03, "all methods but RPBE": {"on_each_member's_sign": {"agree": 5, "disagree": 0}, "on_each_pair's_order": {"agree": 9, "disagree": 0, "too_close_to_tell": 1}}, "all methods": {"on_each_member's_sign": {"agree": 4, "disagree": 0, "too_close_to_tell": 1}, "on_each_pair's_order": {"agree": 5, "disagree": 4, "too_close_to_tell": 1}}, "HSE06-D3(BJ) against r²SCAN+rVV10": {"on_each_member's_sign": {"agree": 5, "disagree": 0}, "on_each_pair's_order": {"agree": 9, "disagree": 0, "too_close_to_tell": 1}, "mean_difference": 0.106, "mean_absolute_difference_as_percent_of_the_mean_size": 7.0, "mean_absolute_difference_in_changes_between_members_as_percent_of_their_mean_size": 15.4}, "rev-vdW-DF2 against r²SCAN+rVV10": {"on_each_member's_sign": {"agree": 5, "disagree": 0}, "on_each_pair's_order": {"agree": 10, "disagree": 0}, "mean_difference": 0.254, "mean_absolute_difference_as_percent_of_the_mean_size": 15.5, "mean_absolute_difference_in_changes_between_members_as_percent_of_their_mean_size": 16.7}, "ωB97M-V against r²SCAN+rVV10": {"on_each_member's_sign": {"agree": 5, "disagree": 0}, "on_each_pair's_order": {"agree": 10, "disagree": 0}, "mean_difference": 0.03, "mean_absolute_difference_as_percent_of_the_mean_size": 3.3, "mean_absolute_difference_in_changes_between_members_as_percent_of_their_mean_size": 9.5}, "RPBE against r²SCAN+rVV10": {"on_each_member's_sign": {"agree": 4, "disagree": 0, "too_close_to_tell": 1}, "on_each_pair's_order": {"agree": 6, "disagree": 4}, "mean_difference": 1.15, "mean_absolute_difference_as_percent_of_the_mean_size": 70.5, "mean_absolute_difference_in_changes_between_members_as_percent_of_their_mean_size": 97.9}}}, {"quantity": "the energy for the atom to leave with its ligands, in eV", "methods_and_checks": ["A model of a step in thermal atomic layer etching. Materials and reagents are varied systematically, so this pair needn't be a known or workable etch. Each value is the energy of its equation's right side less the left, so a large positive one is a very unfavourable step. What isn't in square brackets is a gas. Each gas is the one written molecule, though some would condense or form dimers, as those of Al and Ga do strongly. Plane-wave PAW DFT, with no zero-point terms. Learned potentials proposed the structures, r²SCAN+rVV10 converged them, and any other method is a single point on those. RPBE has no dispersion term, so can put a state that dispersion binds, as it does a large adsorbed molecule, far too high. This sort of step hasn't been checked against measurements on surfaces. With two or more ligands on the atom, one search alone can miss a far lower form. "], "members": [{"member": "CO", "note": "[Hf with 1 CO] → [vacancy] + HfF₄(CO). Its own record lists a doubt.", "r²SCAN+rVV10": 3.2, "HSE06-D3(BJ)": 2.89, "rev-vdW-DF2": 2.37, "ωB97M-V": 3.22}, {"member": "NH₃", "note": "[Hf with 1 NH₃] → [vacancy] + HfF₄(NH₃). Its own record lists a doubt.", "r²SCAN+rVV10": 3.62, "HSE06-D3(BJ)": 3.32, "rev-vdW-DF2": 2.78, "ωB97M-V": 3.66}, {"member": "PMe₃", "note": "[Hf with 1 PMe₃] → [vacancy] + HfF₄(PMe₃). Its own record lists a doubt.", "r²SCAN+rVV10": 3.63, "HSE06-D3(BJ)": 3.39, "rev-vdW-DF2": 2.77, "ωB97M-V": 3.66}, {"member": "TMEDA", "note": "[Hf with 1 TMEDA] → [vacancy] + HfF₄(TMEDA). Its own record lists a doubt.", "r²SCAN+rVV10": 3.23, "HSE06-D3(BJ)": 2.93, "rev-vdW-DF2": 2.33, "RPBE": -0.2, "ωB97M-V": 3.31}, {"member": "py", "note": "[Hf with 1 py] → [vacancy] + HfF₄(py). Its own record lists a doubt.", "r²SCAN+rVV10": 3.65, "HSE06-D3(BJ)": 3.37, "rev-vdW-DF2": 2.78, "ωB97M-V": 3.71}]}, {"quantity": "the energy of the whole removal from this site, in eV", "methods_and_checks": ["A model of a step in thermal atomic layer etching. Materials and reagents are varied systematically, so this pair needn't be a known or workable etch. Each value is the energy of its equation's right side less the left, so a large positive one is a very unfavourable step. What isn't in square brackets is a gas. Each gas is the one written molecule, though some would condense or form dimers, as those of Al and Ga do strongly. Plane-wave PAW DFT, with no zero-point terms. Learned potentials proposed the structures, r²SCAN+rVV10 converged them, and any other method is a single point on those. RPBE has no dispersion term, so can put a state that dispersion binds, as it does a large adsorbed molecule, far too high. This sort of step hasn't been checked against measurements on surfaces. With two or more ligands on the atom, one search alone can miss a far lower form. "], "members": [{"member": "CO", "note": "[surface] + CO → [vacancy] + HfF₄(CO). Its own record lists a doubt.", "r²SCAN+rVV10": 2.63, "HSE06-D3(BJ)": 2.41, "rev-vdW-DF2": 1.94, "RPBE": 0.6, "ωB97M-V": 2.74}, {"member": "NH₃", "note": "[surface] + NH₃ → [vacancy] + HfF₄(NH₃). Its own record lists a doubt.", "r²SCAN+rVV10": 1.87, "HSE06-D3(BJ)": 1.66, "rev-vdW-DF2": 1.24, "RPBE": -0.02, "ωB97M-V": 1.94}, {"member": "PMe₃", "note": "[surface] + PMe₃ → [vacancy] + HfF₄(PMe₃). Its own record lists a doubt.", "r²SCAN+rVV10": 2.0, "HSE06-D3(BJ)": 1.75, "rev-vdW-DF2": 1.38, "ωB97M-V": 2.12}, {"member": "TMEDA", "note": "[surface] + TMEDA → [vacancy] + HfF₄(TMEDA). Its own record lists a doubt.", "r²SCAN+rVV10": 0.83, "HSE06-D3(BJ)": 0.8, "rev-vdW-DF2": 0.38, "ωB97M-V": 0.86}, {"member": "py", "note": "[surface] + pyridine → [vacancy] + HfF₄(py). Its own record lists a doubt.", "r²SCAN+rVV10": 1.8, "HSE06-D3(BJ)": 1.6, "rev-vdW-DF2": 1.17, "RPBE": 0.02, "ωB97M-V": 1.87}]}]}